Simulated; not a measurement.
{"title": "Ordered monolayers of R–COOH (R = phenyl) on bare Rh(111)", "method": "Plane-wave PAW DFT in VASP 6.6.1, at 0 K with no vibrations. rev-vdW-DF2 relaxed the structures, and r²SCAN+rVV10, optB88-vdW and BEEF-vdW are single points on those. The three vdW-DFs use VASP's recommended PAW datasets at 500 eV, and r²SCAN+rVV10 harder ones at 600 eV. The single points have real-space projectors, a dipole correction and on a metal a finer mesh of k-points than the relaxations. Smearing is Gaussian, of 0.15 eV on a metal and otherwise 0.03, and energies are extrapolated to none. At each density, rigid molecules with extended chains were packed from random starts, the learned potential PET-MAD-S with D3 relaxed and varied the best of those, and DFT relaxed the lowest few. The free molecule is the lowest of up to four conformers, with its chain extended. Further searches started with a ring lying flat on the face, and at each density also with an upright molecule beside it. That one had to stay bound to the face.", "known_errors": "This kind of calculation missed our marks against measured monolayers, each of which was compared at its measured density, or else at the one with the lowest energy per molecule. For 33 layers the change of work function was off by 0.5 to 0.6 eV (69 to 87%, by the functional), mostly too negative, which is about as poor as guessing one value. Only 8 of those were measured from a clean face, and there rev-vdW-DF2 was off by 0.4 eV (56%). The tilts of 22 were off by 23° (109%), mostly too large. The thicknesses of 13 were off by 18%, and the densities of 18 by 19%, both mostly too small. The energies are unchecked. A second, harder search of 55 random layers found a packing over 0.1 eV lower for 3 of them, by up to 0.3 eV (16%). It moved their changes of work function, which depend strongly on the packing, by about 0.14 eV (12%) on average, and by up to 1.6 eV. Finer k-points moved 16 layers' energies by at most 0.02 eV (0.3% on average). The layer is a perfect crystal with at most three molecules in its cell, on a flat face. So small a cell can space the heads unevenly, which overstates a layer's crowding. A real layer has disordered chains, domains and pinholes, and may rebuild the face, as thiolates do on Cu, Ag and Au by binding adatoms. The search started from the stated form of the head, with acidic protons free to move, so another form may be lower. No barrier to forming the layer, or to its falling apart, was calculated. The energies leave out the entropy that a gas loses on binding, and any solvent, so they don't by themselves say which density forms. ", "face": {"name": "bare Rh(111)", "made": "The slab was cut from the bulk crystal, with 4 atomic layers. The lowest 2 are held at the bulk's places. It keeps the lattice constants of r²SCAN+rVV10, and was relaxed again in each layer's own cell.", "caveat": "In r²SCAN+rVV10 this slab is slightly lower with weak magnetic moments, which are probably an artefact of the functional."}, "molecule": {"formula": "C₇H₆O₂", "smiles": "OC(=O)c1ccccc1", "R": "phenyl"}, "equation": "R–COOH → RCOO* + ½ H₂", "notation": "* marks what is on the face, and a negative energy is downhill from the clean face and the gas. A tilt is from the face's normal, and the thickness runs from the clean face's highest atom to each molecule's highest, both other than H, and is averaged over the cell's molecules. The change of work function is that of the vacuum level over the face, against that under the slab.", "layers": [{"molecules_per_nm²": 4.6, "area_per_molecule_Å²": 21.7, "molecules_in_the_cell": 2, "k_points": "7×7", "energy_of_the_equation_per_molecule_eV": {"rev-vdW-DF2": -1.18, "r²SCAN+rVV10": -1.4, "optB88-vdW": -1.4, "BEEF-vdW": -0.73}, "energy_per_area_in_rev-vdW-DF2_eV_per_nm²": -5.4, "change_of_work_function_eV": {"rev-vdW-DF2": -1.87, "r²SCAN+rVV10": -1.82, "optB88-vdW": -1.82, "BEEF-vdW": -1.69}, "work_function_of_the_clean_slab_eV": {"rev-vdW-DF2": 5.46, "r²SCAN+rVV10": 5.25, "optB88-vdW": 5.45, "BEEF-vdW": 5.36}, "tilt_of_each_tail_degrees": [1, 1], "thickness_Å": 7.0, "each_molecule's_bonds_to_the_face_Å": ["O–Rh 2.09, O–Rh 2.09", "O–Rh 2.06, O–Rh 2.07"], "packings_relaxed_with_the_potential": 80, "DFT's_other_packings_above_it_eV_per_molecule": [0.01, 0.03]}, {"molecules_per_nm²": 4.02, "area_per_molecule_Å²": 24.9, "molecules_in_the_cell": 2, "k_points": "5×8", "energy_of_the_equation_per_molecule_eV": {"rev-vdW-DF2": -1.2, "r²SCAN+rVV10": -1.42, "optB88-vdW": -1.41, "BEEF-vdW": -0.9}, "energy_per_area_in_rev-vdW-DF2_eV_per_nm²": -4.8, "change_of_work_function_eV": {"rev-vdW-DF2": -1.67, "r²SCAN+rVV10": -1.62, "optB88-vdW": -1.62, "BEEF-vdW": -1.48}, "work_function_of_the_clean_slab_eV": {"rev-vdW-DF2": 5.45, "r²SCAN+rVV10": 5.25, "optB88-vdW": 5.45, "BEEF-vdW": 5.36}, "tilt_of_each_tail_degrees": [11, 11], "thickness_Å": 6.9, "each_molecule's_bonds_to_the_face_Å": ["O–Rh 2.08, O–Rh 2.08", "O–Rh 2.08, O–Rh 2.08"], "packings_relaxed_with_the_potential": 80, "DFT's_other_packings_above_it_eV_per_molecule": [0.01, 0.01, 0.02]}, {"molecules_per_nm²": 3.22, "area_per_molecule_Å²": 31.1, "molecules_in_the_cell": 2, "k_points": "5×6", "energy_of_the_equation_per_molecule_eV": {"rev-vdW-DF2": -1.75, "r²SCAN+rVV10": -2.12, "optB88-vdW": -1.74, "BEEF-vdW": -0.82}, "energy_per_area_in_rev-vdW-DF2_eV_per_nm²": -5.6, "change_of_work_function_eV": {"rev-vdW-DF2": -1.41, "r²SCAN+rVV10": -1.34, "optB88-vdW": -1.37, "BEEF-vdW": -1.21}, "work_function_of_the_clean_slab_eV": {"rev-vdW-DF2": 5.46, "r²SCAN+rVV10": 5.25, "optB88-vdW": 5.47, "BEEF-vdW": 5.37}, "tilt_of_each_tail_degrees": [88, 6], "thickness_Å": 4.6, "each_molecule's_bonds_to_the_face_Å": ["O–Rh 2.13, C–Rh 2.13, C–Rh 2.16, O–Rh 2.16, C–Rh 2.18, C–Rh 2.23, C–Rh 2.23, C–Rh 2.35, C–Rh 2.65", "O–Rh 2.06, O–Rh 2.10"], "packings_relaxed_with_the_potential": 57, "doubts": ["Some of these results are doubtful; see the notes after them."], "notes_on_the_results": {"doubts": ["A ring has leant over, and binds the metal through its own carbons, so its values are unlike an upright layer's, which in BEEF-vdW is often the lower."]}}], "between_the_densities": {"molecules_per_nm²_with_the_lowest_energy_per_molecule": {"rev-vdW-DF2": 3.22, "r²SCAN+rVV10": 3.22, "optB88-vdW": 3.22, "BEEF-vdW": 4.02}, "one_density_is_within_0.05_eV_of_the_lowest_in_every_method": false, "energy_of_each_added_molecule_eV": {"from 3.22 to 4.02 per nm²": {"rev-vdW-DF2": 1.0, "r²SCAN+rVV10": 1.4, "optB88-vdW": -0.1, "BEEF-vdW": -1.2}, "from 4.02 to 4.60 per nm²": {"rev-vdW-DF2": -1.0, "r²SCAN+rVV10": -1.3, "optB88-vdW": -1.3, "BEEF-vdW": 0.4}}, "note": "An added molecule's energy is a small difference between two layers, which magnifies their errors several times."}, "structure_of_one_layer": {"molecules_per_nm²": 3.22, "cell_Å": [[0.0, -9.279, 0.0], [6.696, -2.32, 0.0], [0.0, 0.0, 30.0]], "atoms_Å": ["Rh 1.34 -0.77 1.00 held", "Rh 2.68 -1.55 3.19 held", "Rh 4.01 -2.32 5.37", "Rh 5.36 -3.09 7.56", "Rh 5.36 -3.09 1.00 held", "Rh 0.00 -1.55 3.19 held", "Rh 1.33 -2.32 5.37", "Rh 2.67 -3.06 7.53", "Rh 0.00 -7.73 1.00 held", "Rh 1.34 -8.51 3.19 held", "Rh 2.69 -9.28 5.38", "Rh 4.05 -10.06 7.58", "Rh 4.02 -10.05 1.00 held", "Rh 5.36 -10.83 3.19 held", "Rh -0.00 0.01 5.37", "Rh 1.33 -0.78 7.49", "Rh 1.34 -5.41 1.00 held", "Rh 2.68 -6.19 3.19 held", "Rh 4.01 -6.96 5.36", "Rh 5.34 -7.73 7.47", "Rh 5.36 -7.73 1.00 held", "Rh 0.00 -6.19 3.19 held", "Rh 1.34 -6.96 5.35", "Rh 2.72 -7.78 7.64", "Rh 2.68 -7.73 1.00 held", "Rh 4.02 -8.51 3.19 held", "Rh 5.36 -9.28 5.36", "Rh 0.05 -7.74 7.62", "Rh 0.00 -3.09 1.00 held", "Rh 1.34 -3.87 3.19 held", "Rh 2.67 -4.64 5.37", "Rh 3.97 -5.43 7.62", "Rh 4.02 -5.41 1.00 held", "Rh 5.36 -6.19 3.19 held", "Rh -0.01 -4.63 5.35", "Rh 1.31 -5.40 7.53", "Rh 2.68 -3.09 1.00 held", "Rh 4.02 -3.87 3.19 held", "Rh 5.34 -4.64 5.40", "Rh -0.05 -3.09 7.57", "O 0.14 -3.35 9.71", "C 1.37 -3.75 9.67", "O 2.37 -2.92 9.63", "C 1.68 -5.21 9.62", "C 3.07 -5.69 9.64", "C 3.23 -7.14 9.71", "C 2.11 -8.04 9.69", "C 0.74 -7.54 9.67", "C 0.57 -6.11 9.64", "H 3.83 -5.06 10.13", "H 4.20 -7.53 10.04", "H 2.28 -9.07 10.02", "H 0.01 -8.14 10.21", "H -0.40 -5.69 9.92", "O -1.47 -0.67 9.62", "C -2.02 0.31 10.23", "O -2.45 1.39 9.67", "C -2.09 0.21 11.71", "C -2.80 1.15 12.47", "C -2.86 1.03 13.85", "C -2.21 -0.03 14.49", "C -1.50 -0.97 13.74", "C -1.44 -0.86 12.35", "H -3.30 1.98 11.96", "H -3.42 1.76 14.44", "H -2.26 -0.13 15.58", "H -0.99 -1.80 14.24", "H -0.88 -1.58 11.75"]}, "run_times": ["rev-vdW-DF2 relaxation of a molecule in VASP, with the learned potential PET-MAD-S choosing the steps (15 atoms): 346 s on 32 vCPUs (AMD EPYC).", "single points of a molecule in VASP, in rev-vdW-DF2, optB88-vdW, BEEF-vdW (15 atoms): 244 s on 32 vCPUs (AMD EPYC).", "single points of a molecule in VASP, in r²SCAN+rVV10 (15 atoms): 182 s on 32 vCPUs (AMD EPYC).", "rev-vdW-DF2 relaxation of a molecule in VASP, with the learned potential PET-MAD-S choosing the steps (2 atoms): 160 s on 8 vCPUs (AMD EPYC).", "single points of a molecule in VASP, in rev-vdW-DF2, optB88-vdW, BEEF-vdW (2 atoms): 206 s on 8 vCPUs (AMD EPYC).", "single points of a molecule in VASP, in r²SCAN+rVV10 (2 atoms): 183 s on 8 vCPUs (AMD EPYC).", "search over packings with the learned potential PET-MAD-S and D3, 5 runs (56 to 68 atoms): 260 to 592 s each on 32 vCPUs (AMD EPYC, Intel Xeon).", "rev-vdW-DF2 relaxation in VASP, with the learned potential PET-MAD-S choosing the steps, 8 runs (56 to 68 atoms): 1,081 to 3,754 s each on 32 vCPUs (AMD EPYC, Intel Xeon).", "rev-vdW-DF2 relaxation in VASP, with the learned potential PET-MAD-S choosing the steps, 13 runs (20 to 40 atoms): 1,111 to 5,945 s each on 16 vCPUs (AMD EPYC, Intel Xeon).", "single points in VASP, in rev-vdW-DF2, optB88-vdW, BEEF-vdW, 6 runs (56 to 68 atoms): 2,605 to 6,713 s each on 32 vCPUs (AMD EPYC, Intel Xeon).", "single points in VASP, in rev-vdW-DF2, optB88-vdW, BEEF-vdW, 6 runs (28 to 40 atoms): 3,352 to 5,861 s each on 16 vCPUs (AMD EPYC).", "single points in VASP, in r²SCAN+rVV10, 6 runs (28 to 68 atoms): 5,516 to 10,845 s each on 32 vCPUs (AMD EPYC, Intel Xeon).", "single points in VASP, in rev-vdW-DF2, with spin, 3 runs (56 to 68 atoms): 1,085 to 2,473 s each on 32 vCPUs (AMD EPYC, Intel Xeon).", "search over packings with the learned potential PET-MAD-S and D3, 2 runs (34 atoms): 141 to 247 s each on 16 vCPUs (Intel Xeon)."]}